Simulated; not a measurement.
{"formula": "Fr3PaSe8", "space_group": "I-42m", "property": "electric field gradients and quadrupole couplings", "method": {"name": "r²SCAN+rVV10", "program": "dft", "known_error": "In our tests on 74 crystals, 83 quadrupole couplings of various elements lay typically 10% from the measured ones, and within 25% four times in five, though small ones can be far off."}, "notes": ["The gradients are for atoms at rest. Vzz is the tensor's principal value of largest size. A site's number counts its element's sites in the structure's order. The gradients are calculated with harder PAW data than usual, which can change the gradients at elements other than Pa by about a tenth.", "Spin–orbit coupling is left out, which can move the gradients at and beside Pa. In our tests it moved some heavy elements' by next to nothing, and Bi's in Bi₂Se₃ by over half.", "The remaining notes are on the crystal's structure and ground state.", "Nearly all the compounds of Fr from which the hull is built are copies of like elements' compounds, so a missing competing phase is likelier than usual.", "Few compounds of Pa have been made, so a missing competing phase is likelier than usual.", "The gap in r²SCAN+rVV10 is typically 20 to 30% too narrow, by our tests.", "With spin–orbit coupling a gap in r²SCAN+rVV10 is usually too narrow, so it needn't be nearer the real one than the gap without."], "structure": {"cell": {"a": 9.305, "c": 10.203}, "sites": [["Fr", "2a", 0, 0, 0], ["Fr", "4d", 0, 0.5, 0.25], ["Pa", "2b", 0, 0, 0.5], ["Se", "8i", 0.1377, 0.1377, 0.2887], ["Se", "8i", 0.2182, 0.2182, 0.4966]], "relaxed_in": "r²SCAN+rVV10", "starting_structure": "a guess, made by putting other elements into another crystal's structure, with its cell estimated from like compounds, by learned potentials and a fit to DFT's volumes"}, "values": {"sites": {"Fr1": {"Vzz_1e21_V_per_m2": 13.0, "asymmetry": 0.0}, "Fr2": {"Vzz_1e21_V_per_m2": 17.3, "asymmetry": 0.0}, "Pa": {"Vzz_1e21_V_per_m2": -20.9, "asymmetry": 0.0, "Vzz_axis": "along c"}, "Se1": {"Vzz_1e21_V_per_m2": 52.2, "asymmetry": 0.24}, "Se2": {"Vzz_1e21_V_per_m2": 58.7, "asymmetry": 0.19}}}, "ground_state": {"method": "r²SCAN+rVV10", "program": "dft", "energy_above_hull_meV_per_atom": 0, "magnetic_order": "none"}, "run_times": {"this_property": ["r²SCAN+rVV10 single point with electric field gradients (12 atoms, 5×5×5 k-mesh, 800 eV cutoff): 46 s on 16 vCPUs (Intel Xeon)."]}}